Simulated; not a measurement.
{"formula": "BaSr2Si3O9", "space_group": "P-1", "property": "elastic stiffness", "method": {"name": "r²SCAN, from the stresses under strains of about 1% with the atoms relaxed, at 0 K", "program": "dft", "known_error": "In our tests of r²SCAN on semiconductors and insulators without moments, the bulk modulus was typically 6% from the measured one (167 crystals), and the shear modulus 4%, mostly too high (57)."}, "notes": ["The constants are the independent ones, in Voigt's notation, with x along a and y in the plane of a and b.", "The first three moduli are a polycrystal's, as Hill's means of Reuss's and Voigt's bounds, and they give the sound speeds and the Debye temperature. The hydrostatic bulk modulus is a single crystal's, in the limit of zero pressure. The minimum conductivity is Cahill's estimate of what vibrations alone would carry in the same solid fully disordered, at high temperature, and isn't the crystal's.", "An elastically stable crystal can still have unstable vibrations.", "The remaining notes are on the crystal's structure and ground state.", "The gap in r²SCAN is typically 20 to 30% too narrow, by our tests."], "values": {"bulk_modulus_GPa": 74.9, "shear_modulus_GPa": 38.4, "young_modulus_GPa": 98.3, "poisson_ratio": 0.28, "elastically_stable": true, "elastic_constants_GPa": {"C11": 138, "C12": 46.2, "C13": 37.0, "C22": 140, "C23": 39.8, "C33": 158, "C44": 28.9, "C55": 30.5, "C66": 38.9, "C14": -2.6, "C15": 0.1, "C16": -11.2, "C24": 7.8, "C25": -2.1, "C26": -5.5, "C34": 9.3, "C35": -2.4, "C36": -1.1, "C45": -0.6, "C46": -5.7, "C56": -3.5}, "density_g_per_cm3": 4.13, "hydrostatic_bulk_modulus_GPa": 74.1, "bulk_modulus_bounds_GPa": [74.1, 75.7], "shear_modulus_bounds_GPa": [36.2, 40.5], "universal_anisotropy_index": 0.61, "bulk_over_shear_modulus": 1.95, "young_moduli_along_x_y_z_GPa": [114, 117, 139], "linear_compressibilities_along_x_y_z_per_TPa": [4.71, 4.59, 4.2], "longitudinal_sound_speed_km_per_s": 5.52, "transverse_sound_speed_km_per_s": 3.05, "mean_sound_speed_km_per_s": 3.4, "debye_temperature_K": 415, "minimum_lattice_thermal_conductivity_W_per_m_K": 1.1}, "structure": {"cell": {"a": 6.93, "b": 6.949, "c": 9.882, "alpha": 82.87, "beta": 69.8, "gamma": 77.03}, "sites": [["Ba", "2i", 0.1932, 0.0617, 0.1529], ["Sr", "2i", 0.2548, 0.736, 0.5019], ["Sr", "2i", 0.4307, 0.571, 0.831], ["Si", "2i", 0.013, 0.5597, 0.2025], ["Si", "2i", 0.2233, 0.2293, 0.5238], ["Si", "2i", 0.3415, 0.1058, 0.7853], ["O", "2i", 0.0029, 0.3526, 0.6421], ["O", "2i", 0.109, 0.2431, 0.8734], ["O", "2i", 0.1147, 0.6173, 0.761], ["O", "2i", 0.1532, 0.1209, 0.4207], ["O", "2i", 0.2496, 0.4932, 0.1012], ["O", "2i", 0.3081, 0.0535, 0.6361], ["O", "2i", 0.3824, 0.9149, 0.8875], ["O", "2i", 0.3903, 0.3684, 0.4488], ["O", "2i", 0.4764, 0.7708, 0.2482]], "relaxed_in": "r²SCAN", "starting_structure": "a guess, made by putting other elements into another crystal's structure, and relaxing or resizing it with learned potentials"}, "ground_state": {"method": "r²SCAN", "program": "dft", "energy_above_hull_meV_per_atom": 2, "magnetic_order": "none"}, "run_times": {"this_property": ["r²SCAN relaxation in a fixed cell for the elastic constants, 13 runs (30 atoms, 60 k-points): from 27 s (4 steps) to 42 s (6 steps) on 16 vCPUs (AMD EPYC), summing to 7.7 min."]}}